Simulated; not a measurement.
{"material": "F-43m AlSb(110) on F-43m InAs(110)", "family": "junctions of semiconductors and insulators", "design": {"substrate": "InAs", "film": "AlSb", "fit": 1}, "method": "One abrupt interface between two stoichiometric slabs in vacuum, at 0 K, with the film strained to the substrate. Indices are on the axes of each space group's standard setting. Each crystal was relaxed beforehand in r²SCAN+rVV10 in VASP. The learned potential PET-MAD ranked its faces and endings, and with D3 chose the arrangement, and but for magnetic metals and some other magnets set the film's thinning and inner displacements and each slab's far face, which DFT holds as they are. r²SCAN+rVV10 in our DFT code (PAW, 480 eV, dipole correction) relaxed up to 6 Å on each side of the interface, and the same atoms of each slab alone, for up to three pairs of endings. The values are those of the pair with the highest work of separation less the cost of its two cuts, which is the potential's less what the bare slabs gain in DFT. Band edges are those of the unstrained bulk crystals in HSE06, plus any spin–orbit shift from r²SCAN in VASP, lined up by the atoms' potentials in each slab's middle, and followed to the interface along any field there.", "check_against_measurements": {"summary": "The valence offsets were compared with published measurements on 103 pairs, whatever face was measured, and the conduction offsets on 40, many of them derived from measured gaps. They were 0.91 and 0.93 eV off (root mean square). Half of the valence offsets were within 0.38 eV, but 19 missed by over 1 eV, and the worst by 3.9 eV. Sorted afterwards, those with a face that is said to be made neutral by a partly filled plane, or with a warning of a field, did no better than predicting no change, and those with a gap of over 6 eV were about 1.2 eV off. The work and the dipole are unchecked. About a fifth of the library was added after this comparison: most of its magnets, ordered alloys and semimetals, every crystal of over 24 atoms, and those with Pr, Nd or a noble gas.", "properties": {"valence offset": {"bar": "missed, with a mean error in a change of 0.92 eV, against a bar of 0.35 and 1.76 for predicting no change", "least_change_taken_as_resolved": "0.95 eV"}, "conduction offset": {"bar": "missed, with a mean error in a change of 0.70 eV, against a bar of 0.35 and 1.42 for predicting no change", "least_change_taken_as_resolved": "0.95 eV"}}}, "known_limit": "Our DFT code often warns that a k-mesh, which is shifted off Γ, lacks the crystal's symmetry. For 107 bulk crystals with that warning, the HSE06 gaps were within 0.1 eV of VASP's. Its effect on the slabs is untested.", "warnings": ["Nothing tests how far the two crystals would react in time, or whether this interface could be grown. Other faces, endings or oxygen contents can give very different values."], "caution": "Some of these results are doubtful; see the notes after them.", "substrate": {"formula": "InAs", "space_group": "F-43m", "lattice_lengths_A": [6.088, 6.088, 6.088], "face": "(110)", "cells_in_the_ending": 1, "outer_planes_before_relaxing": "InAs, InAs at 2.2 Å", "on_the_relaxed_bare_face": "each element's outermost atom lies at a depth of 0.0 Å for As and 0.7 Å for In", "hse06_gap_eV": 0.29, "r2scan_rvv10_gap_without_spin_orbit_coupling_eV": 0.12, "spin_orbit_coupling_included": true, "bare_ionisation_energy_eV": 5.13, "bare_electron_affinity_eV": 4.84}, "film": {"formula": "AlSb", "space_group": "F-43m", "lattice_lengths_A": [6.165, 6.165, 6.165], "face": "(110)", "cells_in_the_ending": 1, "outer_planes_before_relaxing": "AlSb, AlSb at 2.2 Å", "on_the_relaxed_bare_face": "each element's outermost atom lies at a depth of 0.0 Å for Sb and 0.8 Å for Al", "note": "The lattice lengths are the unstrained crystal's, and the bare levels the strained film's.", "hse06_gap_eV": 1.55, "r2scan_rvv10_gap_without_spin_orbit_coupling_eV": 1.45, "spin_orbit_coupling_included": true, "bare_ionisation_energy_eV": 5.0, "bare_electron_affinity_eV": 3.45}, "fit": "1 cell of AlSb(110) on 1 of InAs(110), with [1-10] along [1-10], in 26.2 Å² and 44 atoms; the film is strained by −1.3% and −1.3% in the plane and +0.9% along its normal", "values": {"valence_offset_eV": 0.19, "conduction_offset_eV": 1.45, "work_of_separation_J_per_m2": 1.52, "shortest_distance_across_A": 2.45, "interface_dipole_eV": 0.05, "alignment": "staggered (type II), with the lower conduction edge in InAs and the higher valence edge in AlSb"}, "standard_errors": {"valence_offset_eV": 0.2, "conduction_offset_eV": 0.2, "interface_dipole_eV": 0.2}, "definitions": {"valence_offset_eV": "The film's valence edge less the substrate's.", "conduction_offset_eV": "The film's conduction edge less the substrate's.", "work_of_separation_J_per_m2": "The energy to part the interface into two relaxed slabs, with the film still strained.", "shortest_distance_across_A": "The shortest distance between an atom of the substrate and one of the film.", "interface_dipole_eV": "How far joining raises the film's levels against the substrate's, from where a common vacuum level puts them.", "standard_errors": "Rough allowances for tied endings, a field in a slab, charge in r²SCAN's bands or a semimetal's gap on the k-mesh. They aren't statistical, and leave out the method's own error."}, "search": ["the learned potential PET-MAD, with D3's dispersion, relaxed 32 placings, and has a work of separation of 1.53 J/m² for this one", "InAs ends, before relaxing and in one cell of its face, in InAs, InAs at 2.2 Å", "AlSb ends, before relaxing and in one cell of its face, in AlSb, AlSb at 2.2 Å"], "other_endings": [], "bonding": "shortest distance across 2.45 Å (Al–As, the film's atom first); contacts within 1.17 times their covalent radii and 0.7 Å of both atoms' shortest: Al–As 3.8 per nm² at 2.45 Å, Sb–In 3.8 per nm² at 2.80 Å", "structure": {"cell_A": [[4.305, 0.0, 0.0], [0.0, 6.088, 0.0], [0.0, 0.0, 60.48]], "symbols": "In As In As In As In As In As In As In As In As In As In As In As Al Sb Al Sb Al Sb Al Sb Al Sb Al Sb Al Sb Al Sb Al Sb Al Sb Al Sb", "substrate_atoms": 22, "positions_from_the_learned_potential_A": [[0.0, 0.43, 7.91], [2.16, 1.72, 7.18], [2.16, 3.03, 9.49], [0.01, 4.55, 9.61], [0.0, 0.02, 11.76], [2.16, 1.55, 11.71], [2.15, 3.04, 13.88], [0.0, 4.57, 13.88], [4.3, 6.09, 16.03], [2.15, 1.52, 16.03], [2.15, 3.04, 18.19], [4.3, 4.57, 18.19], [0.0, 0.0, 20.34], [2.15, 1.52, 20.34], [2.15, 3.04, 22.49], [0.0, 4.57, 22.49], [4.29, 0.01, 24.62], [2.14, 1.53, 24.65], [2.13, 3.06, 26.79], [4.29, 4.57, 26.76], [4.28, 0.0, 28.9], [2.13, 1.53, 28.95], [2.11, 3.32, 52.48], [4.26, 4.58, 53.3], [4.27, 5.84, 50.94], [2.11, 1.32, 50.79], [2.11, 2.85, 48.61], [4.26, 4.4, 48.67], [4.26, 5.87, 46.44], [2.11, 1.33, 46.44], [2.11, 2.83, 44.24], [4.26, 4.37, 44.24], [4.26, 5.87, 42.04], [2.11, 1.33, 42.04], [2.11, 2.83, 39.84], [4.26, 4.37, 39.84], [4.26, 5.87, 37.64], [2.11, 1.33, 37.64], [2.11, 2.82, 35.43], [4.27, 4.36, 35.47], [4.27, 5.87, 33.28], [2.12, 1.33, 33.23], [2.12, 2.83, 31.01], [4.27, 4.36, 31.12]], "relaxed_positions_A": [[0.0, 0.43, 7.91], [2.16, 1.72, 7.18], [2.16, 3.03, 9.49], [0.01, 4.55, 9.61], [0.0, 0.02, 11.76], [2.16, 1.55, 11.71], [2.15, 3.04, 13.88], [0.0, 4.57, 13.88], [4.3, 6.09, 16.03], [2.15, 1.52, 16.03], [2.15, 3.04, 18.19], [4.3, 4.57, 18.19], [0.0, 0.0, 20.34], [2.15, 1.52, 20.34], [2.15, 3.04, 22.49], [0.0, 4.57, 22.49], [4.29, 0.01, 24.63], [2.14, 1.53, 24.65], [2.13, 3.06, 26.8], [4.29, 4.57, 26.76], [4.28, -0.0, 28.91], [2.13, 1.52, 28.95], [2.11, 3.32, 52.5], [4.27, 4.58, 53.32], [4.27, 5.84, 50.96], [2.12, 1.32, 50.8], [2.12, 2.85, 48.63], [4.27, 4.4, 48.68], [4.27, 5.87, 46.46], [2.12, 1.33, 46.46], [2.12, 2.83, 44.26], [4.27, 4.37, 44.26], [4.27, 5.87, 42.06], [2.12, 1.33, 42.06], [2.12, 2.83, 39.86], [4.27, 4.37, 39.86], [4.27, 5.87, 37.66], [2.12, 1.33, 37.66], [2.12, 2.82, 35.45], [4.27, 4.36, 35.48], [4.27, 5.88, 33.3], [2.12, 1.33, 33.24], [2.12, 2.83, 31.03], [4.27, 4.36, 31.12]], "largest_force_eV_per_A": 0.012}, "notes_on_the_results": {"warnings": ["r²SCAN all but closes InAs's gap, so its edges are less sure.", "In r²SCAN's narrower gaps the two crystals' bands overlap, so charge that passes between them may make the offsets too small."]}, "run_times": ["structure search with the learned potential PET-MAD and D3 (44 atoms): 140 s on 16 vCPUs (AMD EPYC).", "r²SCAN+rVV10 potentials and edges of a bulk crystal in our DFT code, 2 runs (2 atoms): 4 to 8 s each on 16 vCPUs (AMD EPYC).", "HSE06 band edges of a bulk crystal in our DFT code, 2 runs (2 atoms): 6 to 15 s each on 16 vCPUs (AMD EPYC).", "r²SCAN+rVV10 relaxation of a slab in our DFT code, 3 runs (22 to 44 atoms): 21 to 76 s each on 16 vCPUs (AMD EPYC).", "r²SCAN+rVV10 single point of a slab in our DFT code, 3 runs (22 to 44 atoms): 21 to 51 s each on 16 vCPUs (AMD EPYC, Intel Xeon)."]}